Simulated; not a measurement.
{"series": "Pairs of Y on a site of Zr with a defect on a site of Hf in polar Hf0.5Zr0.5O2 with its cations ordered, at the charge -1", "what_changes": "the partner", "about": "These values are gathered from the members' own records, and the series may have further members that aren't given here. A pair of members is compared in the methods that have both. The methods disagree on it if two put it in opposite orders, each by more than any stated margin, and it's otherwise too close to tell if one is within that margin. Signs are counted likewise. A percentage is null where the mean size is within the margin. Agreement between methods doesn't show that they're right.", "quantities": [{"quantity": "the relaxation volume with the Fermi level tied to the valence band's edge, in Å³", "methods_and_checks": ["Plane-wave PAW DFT, from supercells' stresses, with each method on its own lattice. Against measurements, and as a share of their mean size, HSE06 missed the volumes of 12 dopants in Si, Ge, GaAs and diamond by 20% on average, the pressure shifts of 16 levels in Si, Ge, GaAs and InP by 19%, and the traceless dipoles of 6 defects in Si and diamond by 26%, with every clear sign right. Most of those levels' shifts are largely the band's own. No other host was checked, and so no oxide or nitride."], "members": [{"member": "Mg on a site of Hf", "HSE06": 10.8, "DD-r²SCAN": 10.8, "r²SCAN": 10.9}, {"member": "Ta on a site of Hf", "HSE06": 5.1, "DD-r²SCAN": 5.4, "r²SCAN": 5.2}, {"member": "W on a site of Hf", "HSE06": 4.0, "DD-r²SCAN": 4.4, "r²SCAN": 4.3}], "agreement": {"margin": 0.7, "all methods": {"on_each_member's_sign": {"agree": 3, "disagree": 0}, "on_each_pair's_order": {"agree": 3, "disagree": 0}}, "DD-r²SCAN against HSE06": {"on_each_member's_sign": {"agree": 3, "disagree": 0}, "on_each_pair's_order": {"agree": 3, "disagree": 0}, "mean_difference": 0.233, "mean_absolute_difference_as_percent_of_the_mean_size": 3.5, "mean_absolute_difference_in_changes_between_members_as_percent_of_their_mean_size": 5.9}, "r²SCAN against HSE06": {"on_each_member's_sign": {"agree": 3, "disagree": 0}, "on_each_pair's_order": {"agree": 3, "disagree": 0}, "mean_difference": 0.167, "mean_absolute_difference_as_percent_of_the_mean_size": 2.5, "mean_absolute_difference_in_changes_between_members_as_percent_of_their_mean_size": 2.9}}}]}